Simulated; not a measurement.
{"material": "Immm RbO(011) on P6₃mc PbI₂(0001) [4H polytype]", "family": "junctions of semiconductors and insulators", "design": {"substrate": "PbI2", "film": "RbO", "fit": 1}, "method": "One abrupt interface between two stoichiometric slabs in vacuum, at 0 K, with the film strained to the substrate. Indices are on the axes of each space group's standard setting. Each crystal was relaxed beforehand in r²SCAN+rVV10 in VASP. The learned potential PET-MAD ranked its faces and endings, and with D3 chose the arrangement, and but for magnetic metals and some other magnets set the film's thinning and inner displacements and each slab's far face, which DFT holds as they are. r²SCAN+rVV10 in our DFT code (PAW, 480 eV, dipole correction) relaxed up to 6 Å on each side of the interface, and the same atoms of each slab alone, for up to three pairs of endings. The values are those of the pair with the highest work of separation less the cost of its two cuts, which is the potential's less what the bare slabs gain in DFT. Band edges are those of the unstrained bulk crystals in HSE06, plus any spin–orbit shift, lined up by the atoms' potentials in each slab's middle, and followed to the interface along any field there. The spin–orbit shifts of PbI₂ are HSE06's own, on that build. They're how far the whole zone's edges move, against the mean potential, when the coupling is turned on. The spin–orbit shifts of RbO are from r²SCAN in VASP.", "check_against_measurements": {"summary": "The valence offsets were compared with published measurements on 103 pairs, whatever face was measured, and the conduction offsets on 40, many of them derived from measured gaps. They were 0.91 and 0.93 eV off (root mean square). Half of the valence offsets were within 0.38 eV, but 19 missed by over 1 eV, and the worst by 3.9 eV. Sorted afterwards, those with a face that is said to be made neutral by a partly filled plane, or with a warning of a field, did no better than predicting no change, and those with a gap of over 6 eV were about 1.2 eV off. The work and the dipole are unchecked. About a fifth of the library was added after this comparison: most of its magnets, ordered alloys and semimetals, every crystal of over 24 atoms, and those with Pr, Nd or a noble gas.", "properties": {"valence offset": {"bar": "missed, with a mean error in a change of 0.92 eV, against a bar of 0.35 and 1.76 for predicting no change", "least_change_taken_as_resolved": "0.95 eV"}, "conduction offset": {"bar": "missed, with a mean error in a change of 0.70 eV, against a bar of 0.35 and 1.42 for predicting no change", "least_change_taken_as_resolved": "0.95 eV"}}}, "known_limit": "Our DFT code often warns that a k-mesh, which is shifted off Γ, lacks the crystal's symmetry. For 107 bulk crystals with that warning, the HSE06 gaps were within 0.1 eV of VASP's. Its effect on the slabs is untested.", "warnings": ["Nothing tests how far the two crystals would react in time, or whether this interface could be grown. Other faces, endings or oxygen contents can give very different values."], "caution": "Some of these results are doubtful; see the notes after them.", "substrate": {"formula": "PbI2", "space_group": "P6_3mc", "lattice_lengths_A": [4.57, 4.57, 14.122], "face": "(0001)", "cells_in_the_ending": 1, "outer_planes_before_relaxing": "I, Pb at 1.9 Å", "on_the_relaxed_bare_face": "each element's outermost atom lies at a depth of 0.0 Å for I and 1.9 Å for Pb", "hse06_gap_eV": 2.05, "r2scan_rvv10_gap_without_spin_orbit_coupling_eV": 2.59, "spin_orbit_coupling_included": true, "bare_ionisation_energy_eV": 6.44, "bare_electron_affinity_eV": 4.39}, "film": {"formula": "RbO", "space_group": "Immm", "lattice_lengths_A": [4.14, 5.951, 7.025], "face": "(011)", "cells_in_the_ending": 1, "outer_planes_before_relaxing": "Rb, O at 0.5 Å, O at 1.7 Å, Rb at 2.2 Å", "on_the_relaxed_bare_face": "each element's outermost atom lies at a depth of 0.0 Å for Rb and 0.6 Å for O", "note": "The lattice lengths are the unstrained crystal's, and the bare levels the strained film's.", "hse06_gap_eV": 3.49, "r2scan_rvv10_gap_without_spin_orbit_coupling_eV": 2.21, "spin_orbit_coupling_included": true, "bare_ionisation_energy_eV": 2.48, "bare_electron_affinity_eV": -1.01}, "fit": "4 cells of RbO(011) on 4 of PbI₂(0001), with [100] along [1-100], in 72.3 Å² and 112 atoms; the film is strained by −0.7% and −4.4% in the plane and +2.2% along its normal", "values": {"valence_offset_eV": 2.09, "conduction_offset_eV": 3.53, "work_of_separation_J_per_m2": 0.22, "shortest_distance_across_A": 3.55, "interface_dipole_eV": -1.87, "alignment": "a broken gap (type III), with the lower conduction edge in PbI₂ and the higher valence edge in RbO"}, "standard_errors": {"valence_offset_eV": 0.2, "conduction_offset_eV": 0.2, "interface_dipole_eV": 0.2}, "definitions": {"valence_offset_eV": "The film's valence edge less the substrate's.", "conduction_offset_eV": "The film's conduction edge less the substrate's.", "work_of_separation_J_per_m2": "The energy to part the interface into two relaxed slabs, with the film still strained.", "shortest_distance_across_A": "The shortest distance between an atom of the substrate and one of the film.", "interface_dipole_eV": "How far joining raises the film's levels against the substrate's, from where a common vacuum level puts them.", "standard_errors": "Rough allowances for tied endings, a field in a slab, charge in r²SCAN's bands or a semimetal's gap on the k-mesh. They aren't statistical, and leave out the method's own error."}, "search": ["the learned potential PET-MAD, with D3's dispersion, relaxed 32 placings, and has a work of separation of 0.43 J/m² for this one", "PbI₂ ends, before relaxing and in one cell of its face, in I, Pb at 1.9 Å", "RbO ends, before relaxing and in one cell of its face, in Rb, O at 0.5 Å, O at 1.7 Å, Rb at 2.2 Å", "this PbI₂ is the 4H polytype, with four planes of anions to a repeat"], "other_endings": [], "bonding": "shortest distance across 3.55 Å (Rb–I, the film's atom first); contacts within 1.17 times their covalent radii and 0.7 Å of both atoms' shortest: Rb–I 6.9 per nm² at 3.55–4.08 Å", "structure": {"cell_A": [[0.0, 7.915, 0.0], [-9.139, 0.0, 0.0], [0.0, 0.0, 60.48]], "symbols": "I Pb I I Pb I I Pb I I Pb I I Pb I I Pb I I Pb I I Pb I I Pb I I Pb I I Pb I I Pb I I Pb I I Pb I I Pb I I Pb I Rb O O Rb Rb O O Rb Rb O O Rb Rb O O Rb Rb O O Rb Rb O O Rb Rb O O Rb Rb O O Rb Rb O O Rb Rb O O Rb Rb O O Rb Rb O O Rb Rb O O Rb Rb O O Rb Rb O O Rb Rb O O Rb", "substrate_atoms": 48, "positions_from_the_learned_potential_A": [[-4.57, 2.63, 7.93], [-2.29, 1.31, 9.82], [-4.57, 7.91, 11.69], [-2.28, 1.32, 15.02], [-4.57, 2.64, 16.9], [-4.57, 0.0, 18.78], [-4.57, 2.64, 22.08], [-2.28, 1.32, 23.96], [-4.57, 0.0, 25.85], [-2.27, 1.33, 29.09], [-4.54, 2.65, 30.91], [-4.57, 7.9, 32.83], [-6.86, 6.59, 7.93], [-4.57, 5.27, 9.82], [-6.86, 3.95, 11.69], [-4.57, 5.28, 15.02], [-6.85, 6.6, 16.9], [-6.85, 3.96, 18.78], [-6.85, 6.6, 22.08], [-4.57, 5.28, 23.96], [-6.85, 3.96, 25.85], [-4.57, 5.23, 29.05], [-6.85, 6.58, 30.86], [-6.82, 3.98, 32.87], [-0.0, 2.63, 7.93], [-6.86, 1.31, 9.82], [-0.0, 7.91, 11.69], [-6.85, 1.32, 15.02], [-9.14, 2.64, 16.9], [0.0, 0.0, 18.78], [-9.14, 2.64, 22.08], [-6.85, 1.32, 23.96], [0.0, 0.0, 25.85], [-6.84, 1.34, 29.08], [-9.12, 2.68, 30.9], [-0.01, 7.91, 32.72], [-2.29, 6.59, 7.93], [-0.0, 5.27, 9.82], [-2.29, 3.95, 11.69], [-9.14, 5.28, 15.02], [-2.28, 6.6, 16.9], [-2.28, 3.96, 18.78], [-2.28, 6.6, 22.08], [-9.14, 5.28, 23.96], [-2.28, 3.96, 25.85], [-9.14, 5.29, 29.05], [-2.31, 6.58, 30.87], [-2.27, 3.97, 32.93], [-4.52, 5.96, 52.55], [-7.29, 5.95, 51.92], [-3.73, 0.02, 50.8], [-6.47, 0.02, 50.2], [-3.8, 7.91, 47.89], [-6.56, 0.02, 47.3], [-2.96, 5.92, 46.14], [-5.72, 5.96, 45.56], [-3.05, 5.94, 43.25], [-5.8, 5.96, 42.66], [-6.77, 5.92, 41.5], [-4.96, 0.0, 40.89], [-6.85, 5.95, 38.56], [-5.0, 0.01, 37.99], [-6.03, 0.01, 36.91], [-4.28, 5.93, 36.07], [-9.09, 3.98, 52.55], [-2.72, 3.98, 51.92], [-8.3, 5.96, 50.8], [-1.9, 5.96, 50.2], [-8.37, 5.94, 47.89], [-1.99, 5.96, 47.3], [-7.53, 3.94, 46.14], [-1.15, 3.98, 45.56], [-7.62, 3.96, 43.25], [-1.24, 3.98, 42.66], [-2.2, 3.94, 41.5], [-0.39, 5.93, 40.88], [-2.31, 3.94, 38.55], [-0.47, 5.91, 38.03], [-1.46, 5.92, 36.92], [-8.87, 3.95, 36.08], [-4.52, 2.0, 52.55], [-7.29, 2.0, 51.92], [-3.73, 3.98, 50.8], [-6.47, 3.98, 50.2], [-3.8, 3.96, 47.89], [-6.56, 3.98, 47.3], [-2.96, 1.96, 46.14], [-5.72, 2.0, 45.56], [-3.05, 1.98, 43.25], [-5.8, 2.0, 42.66], [-6.77, 1.96, 41.5], [-4.96, 3.96, 40.88], [-6.86, 2.0, 38.56], [-5.03, 3.96, 37.98], [-6.05, 3.97, 36.9], [-4.29, 2.0, 36.07], [-9.09, 0.02, 52.55], [-2.72, 0.02, 51.92], [-8.3, 2.0, 50.8], [-1.9, 2.0, 50.2], [-8.37, 1.98, 47.89], [-1.99, 2.0, 47.3], [-7.53, 7.9, 46.14], [-1.15, 0.02, 45.56], [-7.62, 7.91, 43.25], [-1.24, 0.02, 42.66], [-2.2, 7.9, 41.5], [-0.39, 1.98, 40.88], [-2.31, 7.91, 38.55], [-0.46, 1.98, 38.02], [-1.46, 1.97, 36.91], [-8.8, 7.9, 36.24]], "relaxed_positions_A": [[-4.57, 2.63, 7.93], [-2.29, 1.31, 9.82], [-4.57, 7.91, 11.69], [-2.28, 1.32, 15.02], [-4.57, 2.64, 16.9], [-4.57, 0.0, 18.78], [-4.57, 2.64, 22.08], [-2.28, 1.32, 23.96], [-4.57, 0.0, 25.85], [-2.27, 1.33, 29.14], [-4.54, 2.65, 31.0], [-4.59, 7.9, 32.86], [-6.86, 6.59, 7.93], [-4.57, 5.27, 9.82], [-6.86, 3.95, 11.69], [-4.57, 5.28, 15.02], [-6.85, 6.6, 16.9], [-6.85, 3.96, 18.78], [-6.85, 6.6, 22.08], [-4.57, 5.28, 23.96], [-6.85, 3.96, 25.85], [-4.57, 5.23, 29.08], [-6.85, 6.58, 30.92], [-6.8, 3.98, 32.92], [-0.0, 2.63, 7.93], [-6.86, 1.31, 9.82], [-0.0, 7.91, 11.69], [-6.85, 1.32, 15.02], [-9.14, 2.64, 16.9], [0.0, 0.0, 18.78], [-9.14, 2.64, 22.08], [-6.85, 1.32, 23.96], [0.0, 0.0, 25.85], [-6.84, 1.35, 29.14], [-9.11, 2.69, 30.98], [-0.02, 7.92, 32.75], [-2.29, 6.59, 7.93], [-0.0, 5.27, 9.82], [-2.29, 3.95, 11.69], [-9.14, 5.28, 15.02], [-2.28, 6.6, 16.9], [-2.28, 3.96, 18.78], [-2.28, 6.6, 22.08], [-9.14, 5.28, 23.96], [-2.28, 3.96, 25.85], [-9.14, 5.29, 29.08], [-2.32, 6.58, 30.94], [-2.27, 3.98, 32.96], [-4.52, 5.95, 52.52], [-7.29, 5.95, 51.89], [-3.73, 0.02, 50.76], [-6.47, 0.02, 50.16], [-3.8, 7.91, 47.86], [-6.55, 0.02, 47.27], [-2.95, 5.92, 46.11], [-5.71, 5.95, 45.53], [-3.04, 5.93, 43.22], [-5.8, 5.96, 42.63], [-6.77, 5.92, 41.47], [-4.96, 0.0, 40.88], [-6.86, 5.93, 38.57], [-5.0, 0.0, 37.94], [-6.05, 0.0, 36.89], [-4.25, 5.93, 36.12], [-9.09, 3.98, 52.52], [-2.72, 3.97, 51.89], [-8.3, 5.96, 50.76], [-1.9, 5.96, 50.16], [-8.37, 5.93, 47.86], [-1.98, 5.96, 47.27], [-7.52, 3.94, 46.11], [-1.14, 3.98, 45.53], [-7.61, 3.96, 43.22], [-1.23, 3.98, 42.63], [-2.2, 3.94, 41.47], [-0.39, 5.93, 40.87], [-2.32, 3.95, 38.58], [-0.46, 5.91, 37.99], [-1.5, 5.93, 36.91], [-8.86, 3.95, 36.15], [-4.52, 2.0, 52.52], [-7.29, 2.0, 51.89], [-3.73, 3.98, 50.76], [-6.47, 3.98, 50.16], [-3.8, 3.96, 47.86], [-6.55, 3.98, 47.27], [-2.95, 1.96, 46.11], [-5.71, 2.0, 45.53], [-3.04, 1.98, 43.22], [-5.8, 2.0, 42.63], [-6.77, 1.96, 41.47], [-4.96, 3.96, 40.88], [-6.86, 1.99, 38.57], [-5.02, 3.96, 37.93], [-6.07, 3.96, 36.88], [-4.25, 1.99, 36.12], [-9.09, 0.02, 52.52], [-2.72, 0.02, 51.89], [-8.3, 2.0, 50.76], [-1.9, 2.0, 50.16], [-8.37, 1.98, 47.86], [-1.98, 2.0, 47.27], [-7.52, 7.9, 46.11], [-1.14, 0.02, 45.53], [-7.61, 7.91, 43.22], [-1.23, 0.02, 42.63], [-2.2, 7.9, 41.47], [-0.39, 1.98, 40.87], [-2.32, 7.91, 38.58], [-0.46, 1.99, 37.98], [-1.49, 1.97, 36.91], [-8.8, 7.9, 36.28]], "largest_force_eV_per_A": 0.012}, "notes_on_the_results": {"warnings": ["In r²SCAN's narrower gaps the two crystals' bands overlap, so charge that passes between them may make the offsets too small.", "The comparison with measurements had no search of the whole zone, and took every spin–orbit shift from r²SCAN, so it doesn't test how the edges of PbI₂ are found here."]}, "run_times": ["structure search with the learned potential PET-MAD and D3 (112 atoms): 200 s on 16 vCPUs (AMD EPYC).", "r²SCAN+rVV10 potentials and edges of a bulk crystal in our DFT code, 2 runs (4 to 6 atoms): 5 s each on 16 vCPUs (AMD EPYC).", "HSE06 band edges of a bulk crystal in our DFT code, 2 runs (4 to 6 atoms): 6 to 16 s each on 16 vCPUs (AMD EPYC).", "r²SCAN+rVV10 relaxation of a slab in our DFT code, 3 runs (48 to 112 atoms): 37 to 1,084 s each on 16 vCPUs (Intel Xeon).", "r²SCAN+rVV10 single point of a slab in our DFT code, 3 runs (48 to 112 atoms): 38 to 837 s each on 16 vCPUs (Intel Xeon).", "HSE06 band edges of PbI₂, at listed points and over the zone, in our DFT code (6 atoms): 19 s on 16 vCPUs (Intel Xeon).", "HSE06 band edges of PbI₂ over the zone, without and with spin–orbit coupling, each started from r²SCAN, in our DFT code (6 atoms): 486 s on 16 vCPUs (Intel Xeon).", "HSE06 band edges of RbO, at listed points and over the zone, in our DFT code (4 atoms): 9 s on 16 vCPUs (AMD EPYC)."]}